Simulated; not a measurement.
{"formula": "RbGdP2S6", "space_group": "P-1", "property": "band gap", "method": {"name": "HSE06, without phonons or spin–orbit coupling", "program": "dft", "known_error": "In our tests on 150 semiconductors to which it gave 1 to 4 eV, HSE06 missed the measured gap by 0.3 eV on average, and was up to about 1 eV too narrow in ionic ones."}, "notes": ["The least direct gap is taken within one spin.", "HSE06 with spin–orbit coupling isn't set up here for magnets.", "Coordinates of k are in the reciprocal axes of the conventional cell.", "The remaining notes are on the crystal's structure and ground state.", "r²SCAN+rVV10 can choose the wrong magnetic order, or give one to a crystal that really has none."], "caution": "The crystal's structure or ground state is in some doubt; see the notes after the results.", "structure": {"cell": {"a": 7.207, "b": 7.301, "c": 9.216, "alpha": 93.41, "beta": 91.95, "gamma": 90.88}, "sites": [["Rb", "2i", 0.0205, 0.0836, 0.2514], ["Gd", "2i", 0.4763, 0.6161, 0.2539], ["P", "2i", 0.1489, 0.5235, 0.9683], ["P", "2i", 0.448, 0.8867, 0.5649], ["S", "2i", 0.1491, 0.4949, 0.7492], ["S", "2i", 0.2232, 0.7725, 0.058], ["S", "2i", 0.2207, 0.7807, 0.4526], ["S", "2i", 0.3188, 0.3326, 0.0525], ["S", "2i", 0.3546, 0.311, 0.4503], ["S", "2i", 0.4203, 0.0048, 0.7654]], "relaxed_in": "r²SCAN+rVV10", "starting_structure": "a guess, made by putting other elements into another crystal's structure, and relaxing or resizing it with learned potentials"}, "values": {"band_gap_eV": 3.39, "gap_type": "indirect", "valence_top_at": "zone-boundary point k = (0.5, −0.5, 0)", "conduction_bottom_at": "zone-boundary point k = (0.5, 0, −0.5)", "least_direct_gap_eV": 3.49, "least_direct_gap_at": "zone-boundary point k = (0.5, 0, −0.5)", "band_gap_with_spin_orbit_eV": null}, "ground_state": {"method": "r²SCAN+rVV10", "program": "dft", "energy_above_hull_meV_per_atom": 0, "band_gap_eV": 2.46, "magnetic_order": "ferromagnetic", "kind_of_order_is_decided_in_this_method": false}, "notes_on_the_results": {"notes": ["Both edges belong to the majority spin.", "The remaining notes are on the crystal's structure and ground state.", "The magnetic order is undecided, since the lowest states are too close to rank with confidence."]}, "run_times": {"this_property": ["HSE06 single point with band energies (20 atoms, 18 k-points, bands at 7 k-points, spin-polarised): 50 s on 16 vCPUs (AMD EPYC)."]}}